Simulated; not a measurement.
{"formula": "TiFe4Al8", "space_group": "I4/mmm", "property": "magnetocrystalline anisotropy and orbital moments", "method": {"name": "r²SCAN with spin–orbit coupling, in the projected form, by second variation, summed by tetrahedra, without the spins' canting", "program": "dft", "known_error": "On 20 ferromagnetic metals in our tests, given their measured structures and orders, it had the measured easy direction for 16 and the anisotropy constant within a factor of two for 10, but another order can reverse its sign. r²SCAN has no unique form for spins that can tilt. On 60 random magnets with small cells, in the DFT code but with smearing, older PAW data and coarser k-meshes, the spin–orbit part in its multicollinear form, which we trust less, differed from the projected form's by a median of 21%, and had the other sign for 6."}, "notes": ["The anisotropy is for 0 K, and includes the dipolar energy. We haven't tested the orbital moments against measurements.", "An element's sites are numbered as they come in the structure.", "The remaining notes are on the crystal's structure and ground state.", "r²SCAN can give a metal moments that are too large, or that the real one lacks, and can choose the wrong order."], "values": {"anisotropy_constant_MJ_per_m3": -0.27, "anisotropy_energy_meV_per_magnetic_atom": -0.076, "easy_plane_at_right_angles_to": "c", "direction_is_clear_of_the_k_point_error": true, "field_that_turns_it_out_of_the_plane_T": 1.8, "spin_magnetisation_T": 0.38, "orbital_moments_μB": {"spins along c": {"Ti": -0.019, "Fe": 0.041, "Al1": -0.002}, "spins along a": {"Ti": -0.021, "Fe": 0.042, "Al1": -0.001}}}, "structure": {"cell": {"a": 8.538, "c": 4.941}, "sites": [["Ti", "2a", 0, 0, 0], ["Fe", "8f", 0.25, 0.25, 0.25], ["Al", "8i", 0.3337, 0, 0], ["Al", "8j", 0.2845, 0.5, 0]], "relaxed_in": "r²SCAN", "starting_structure": "a guess, made by putting other elements into another crystal's structure, and relaxing or resizing it with learned potentials"}, "ground_state": {"method": "r²SCAN", "program": "dft", "energy_above_hull_meV_per_atom": 0, "magnetic_order": "ferrimagnetic"}, "notes_on_the_results": {"notes": ["Spin–orbit coupling is added to the collinear state by second variation. In r²SCAN the spin moments within atomic spheres are Ti −0.88, Fe 1.89, Al2 −0.04 μB. The magnetic atoms are taken to be those of Fe.", "The spins lie in the plane at right angles to c. Along c they cost 0.076 meV per magnetic atom more, so K = −0.272 MJ/m³, to within about 0.006 from the k-points and how they are summed.", "In meV per magnetic atom, the energy along a less that along c is made of −0.110 from spin–orbit coupling in second variation with smearing, +0.000 from removing the smearing and +0.034 from the dipolar fields between the atoms (without a sample's shape). Half the change in each element's spin–orbit energy is Ti −0.001, Fe −0.111, Al +0.003. That splits what two elements cause together equally between them, and would add up to the first part if second order were exact.", "Orbital moments are means over a site's atoms, projected on orthogonalised (Löwdin) atomic orbitals, in second variation, and positive where parallel to the atom's spin.", "As a magnet it has no easy axis, and so no magnetic hardness.", "The dipolar part is summed over the spin density of the run without spin–orbit coupling. It leaves out each atom's field on itself, taking an atom to be all the points that lie nearest to it.", "In its projected form, r²SCAN sees the spin density only along the direction that is being tested, so a tilt of the spins away from that direction has no exchange field. Symmetry lets the spins cant when they lie along some of these directions. The projected form leaves out the energy of that canting, which can exceed the whole anisotropy, and reverse its sign.", "The finest k-mesh has 2,880 points. The directions' energies are summed on it by tetrahedra, which have no smearing but converge more slowly with the k-mesh. The density, the spin and orbital moments and the elements' shares have a Gaussian smearing of 0.1 eV. The PAW data and the cutoff, of 561 eV, are the defaults of the DFT code."]}, "run_times": {"this_property": ["r²SCAN single point (13 atoms, 360 k-points, spin-polarised): 24 s on 4 vCPUs (Intel Xeon).", "NumPy and SciPy, dipolar sum over the spin density: 6 s on 4 vCPUs (Intel Xeon).", "r²SCAN single point with force-theorem magnetic anisotropy, continued from the converged state (13 atoms, 360 k-points, 2,880-point k-mesh for the non-self-consistent bands, spin-polarised): 2.8 min on 4 vCPUs (Intel Xeon).", "Together these used 13 vCPU-minutes."]}}